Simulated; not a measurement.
{"formula": "Ni8IrS8", "space_group": "Fm-3m", "property": "magnetic ground state among collinear orders", "method": {"name": "r²SCAN", "program": "dft", "known_error": "On metals of V to Ni other than oxides and halides in our tests, it told rightly whether a magnet has a net moment or is an antiferromagnet in 82 of 96, made strong magnets' net moments 14% too large on average, and gave moments to 13 of 22 that have no magnetic order. Its competing phases and elements may have used any of our builds. Put on one zero, their energies agreed within 0.13 meV per atom in nine of ten, but about one magnetic run in fifty ended in another state."}, "notes": ["The moments are spins alone, and a site's is that within a sphere whose radius is about 0.4 of its atom's shortest bond.", "A label such as S2 counts that element's sites, in the structure's order.", "The values with spin–orbit coupling rest on a further run, with no atom moved and the spins started along c. All the others leave it out.", "The polarisation is averaged over about 0.1 eV.", "Moments that are too large can reverse the polarisation's sign, as they do in iron.", "In our tests r²SCAN made most magnetic metals' net moments too large, a few by over half. A weak moment can be several times too large, and even a large one may not be real."], "caution": "Some of these results are doubtful; see the notes after them.", "values": {"magnetic_order": "ferromagnetic", "kind_of_order_is_decided_in_this_method": false, "net_moment_μB_per_formula_unit": 3.64, "magnetisation_T": 0.17, "site_moments_μB": {"Ni": 0.36, "Ir": 0.03, "S2": 0.09}, "spin_polarisation_at_fermi_level_percent": 51, "with_spin_orbit": {"sizes_of_spin_moments_μB": {"Ni": 0.36}, "net_spin_moment_μB_per_formula_unit": 3.63}, "without_it_on_the_same_k_points": {"sizes_of_spin_moments_μB": {"Ni": 0.36}, "net_spin_moment_μB_per_formula_unit": 3.65}, "list_of_orders": [{"order": "parallel spins", "energy_meV_per_magnetic_atom": 0}, {"order": "spins opposed in none of the Ni–Ni pairs at 2.53 Å and 2/3 at 3.47 Å", "energy_meV_per_magnetic_atom": 3.2}, {"order": "spins opposed in 1/3 of the Ni–Ni pairs at 2.53 Å and none at 3.47 Å (0.2 μB on Ni)", "energy_meV_per_magnetic_atom": 12.1}, {"order": "no moments", "energy_meV_per_magnetic_atom": 13.6}]}, "structure": {"cell": {"a": 9.971}, "sites": [["Ni", "32f", 0.3731, 0.3731, 0.3731], ["Ir", "4a", 0, 0, 0], ["S", "8c", 0.25, 0.25, 0.25], ["S", "24e", 0.2409, 0, 0]], "relaxed_in": "r²SCAN", "starting_structure": "a guess, made by putting other elements into another crystal's structure, and relaxing or resizing it with learned potentials"}, "ground_state": {"method": "r²SCAN", "program": "dft", "energy_above_hull_meV_per_atom": 0}, "notes_on_the_results": {"notes": ["By their coarse meshes of k-points, the list's energies can be several meV off.", "The magnetic order is undecided, since the lowest states are too close to rank with confidence. One of them has opposed spins and no net moment, and the values are for another. DFT often gives a metal weak moments that the real one lacks, so this one's may not be real.", "This is the lowest state found from 21 collinear starts. The list's distances and energies, per Ni, are from rougher runs with fewer k-points, on the structure relaxed from parallel spins. With the full k-points, and relaxed only where that promised a gain, the best other state lies 4.0 meV per Ni higher."]}}